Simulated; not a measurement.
{"property": "binding of a point defect to a dislocation", "host": "Ir", "host_structure": "fcc", "dislocation": "1/2⟨110⟩ edge dislocation", "burgers_vector": "1/2⟨110⟩, 2.71 Å long", "line": "⟨112⟩", "glide_plane": "{111}", "defect": "Ru in place of Ir", "series": ["Substitutes for Ir, and its vacancy, at the 1/2⟨110⟩ edge dislocation in Ir, by defect", "Ru in place of Ir at the dislocations of Ir, by dislocation", "Substitutional Ru at the 1/2⟨110⟩ edge dislocation in fcc elements, by host"], "definition": "The defect's energy in the perfect crystal less that at its best place found at the core, each over the same cell without it, so that a positive value means attraction. The defect is defined by the atoms added and removed, and may take any shape.", "cell": "A periodic cell of 744 atoms, 9.4 Å long along the line, has two straight dislocations of opposite sign. Each lies 24 Å from the nearest other, and the cell was strained to cancel its mean normal stresses across the line, which leaves shear stresses of up to 1.7 GPa. Like dislocations repeat every 42 Å on a glide plane, which makes a split or spread core narrower than a lone one. One dislocation takes the defect.", "method": "Plane-wave PAW DFT in our DFT code, at 0 K, with no vibrations or spin–orbit coupling. Every run has a cutoff of 330 eV (the middle of its fade, and below the program's default for many elements), with our DFT code's larger frozen core for Ir, and Gaussian smearing of 0.25 eV. PBEsol relaxed the structures, at its own lattice. The values in r²SCAN and RPBE are single points on those, scaled to each one's own volume. Each supercell's energy follows our DFT code's search for lower electronic states, magnetic ones included. The reference is a perfect supercell of 288 atoms with the same length along the line. Forces are under 0.02 eV/Å, with the atoms over 11 Å across the line from the defect held, on a 1×1×2 k-mesh that is shifted by a quarter step. Half-shifted meshes of 2×2×7 and 3×3×7 in the two cells, run from the same moments with no new search, change PBEsol's binding by +0.00 eV, which is added to each method's value. They also decide between places within 0.08 eV.", "search": "At the core the learned potential PET-MAD made 47 relaxations, from unlike sites and from random leaps. DFT relaxed 6 structures: the lowest of those and some sites picked for their strain or bonding. The perfect crystal was searched likewise, with 1 in DFT.", "known_errors": "This kind of calculation narrowly missed its check against measurements. r²SCAN gave 9 of 13 bindings within a factor of 1.5 (median error 18%), while H in Al, N in Fe, O in Ta and Ag in Al were 36 to 70% too weak. Differences between like cases had 13 of 16 signs right, but a median error of 53%, where 50% was allowed. That covers only the hosts Al, Fe, Ni, Cu, Ag, Ta and W. In a test with embedded-atom potentials, this cell bound a vacancy 16% more strongly in Al and 26% more strongly in Cu than a cell over twice as wide. In 5 DFT repeats, a line at least half as long again changed the binding by 0.015 eV (3%) on average. In 11 random cases, a search twice as wide and from another seed changed none by over 0.03 eV (3%). On nine bindings in Al, Cu, Mo and W, eight of them in smaller cells, r²SCAN in VASP differed by 0.012 eV (2%) on average, and by at most 0.035 eV (9%). On 27 in Al, Nb and Ta it differed by 0.029 eV (4%) on average, and most for Fe, whose moments differed too: by 0.12 eV (14%) in Ta, and by 0.23 eV in Nb, where our DFT code found no binding. In 58 tests of r²SCAN, PBEsol and RPBE on small cells, these settings gave forces within 0.5% of those at 600 eV with the default cores.", "binding_energy_eV": {"PBEsol": 0.08, "r²SCAN": 0.08, "RPBE": 0.07}, "agreement": "All find attraction. They span 0.01 eV, or 13% of their mean size.", "by_place": {"about": "PBEsol's binding at each unlike place that it relaxed, on the relaxations' mesh, plus the finer meshes' change of the best place's binding. So the other rows can be 0.1 eV off.", "columns": ["x from the core's middle (Å)", "y", "the clean site's volume (% over the crystal's)", "nearest atoms", "binding (eV)"], "rows": [[3.7, -3.2, -3.4, "12 Ir at 2.59–2.71 Å", 0.08], [-0.2, -1.0, -1.9, "12 Ir at 2.56–2.85 Å", 0.04], [1.1, -1.0, -1.8, "12 Ir at 2.55–2.95 Å", 0.03], [18.2, -0.3, 0.0, "12 Ir at 2.68–2.71 Å", 0.0, "between the dislocations"], [-3.1, 1.3, 8.3, "12 Ir at 2.61–3.01 Å", -0.04], [-4.0, -1.0, -2.1, "11 Ir at 2.56–2.72 Å", -0.04]]}, "structures_in_PBEsol": {"about": "Of the main states. Atoms are given in Å from the guest, with z along the line, and at the core y normal to {111}. The crystal's nearest neighbours are 2.71 Å apart. A Löwdin charge depends on its basis, and suits only a comparison of the two places.", "clean_core": {"atoms_unlike_the_crystal's_by_common_neighbour_analysis_in_4.69_ang_of_line": {"hcp": 8, "other": 9}}, "at_the_core": {"ang_from_the_core's_middle": 4.9, "side": "the extra half-plane's (compressed)", "clean_site's_Voronoi_volume_percent_over_the_crystal's": -3.4, "nearest_atoms": "12 Ir at 2.59–2.71 Å", "ang_off_its_site": 0.01, "host_atoms_that_moved_over_0.3_bonds": 0, "Lowdin_charge_e": 0.11, "moment_added_to_the_cell_muB": 0.0, "atoms": ["Ru 0.00 0.00 0.00", "Ir -2.59 -0.03 -0.02", "Ir 2.61 0.09 0.04", "Ir -1.32 2.18 0.70", "Ir 1.31 0.03 -2.32", "Ir -1.30 -0.02 2.32", "Ir 1.24 2.23 0.76", "Ir 1.35 -2.18 -0.76", "Ir -1.30 -0.03 -2.35", "Ir -1.27 -2.24 -0.78", "Ir 1.31 0.03 2.35", "Ir 0.04 -2.21 1.56", "Ir -0.04 2.19 -1.61", "Ir 2.53 2.31 -1.55", "Ir -2.59 -2.26 1.55", "Ir 2.67 -2.13 1.60", "Ir -0.04 2.20 3.08", "Ir -2.60 2.21 -1.67", "Ir 0.04 -2.22 -3.12"]}, "in_the_perfect_crystal": {"nearest_atoms": "12 Ir at 2.70 Å", "ang_off_its_site": 0.0, "host_atoms_that_moved_over_0.3_bonds": 0, "Lowdin_charge_e": 0.12, "moment_added_to_the_cell_muB": 0.0, "atoms": ["Ru 0.00 0.00 0.00", "Ir 2.70 0.00 0.00", "Ir -2.70 0.00 0.00", "Ir 1.35 -2.20 -0.78", "Ir -1.35 -2.20 -0.78", "Ir 0.00 -2.20 1.56", "Ir 1.35 0.00 2.34", "Ir 1.35 2.20 0.78", "Ir -1.35 0.00 2.34", "Ir 1.35 0.00 -2.34", "Ir -1.35 0.00 -2.34", "Ir 0.00 2.20 -1.56", "Ir -1.35 2.20 0.78", "Ir 2.71 -2.21 1.56", "Ir -2.71 2.21 -1.56", "Ir -2.71 -2.21 1.56", "Ir 2.71 2.21 -1.56", "Ir 0.00 2.21 3.13", "Ir 0.00 -2.21 -3.13"]}}, "run_times": ["PBEsol relaxation of the host alone in the dipole's cell, with a search for lower electronic states, in our DFT code (744 atoms): 332 s on one H200.", "a search of a defect's sites and shapes, with the learned potential PET-MAD, 2 runs (288 to 744 atoms): 131 to 167 s each on 16 vCPUs (AMD EPYC, Intel Xeon).", "PBEsol relaxation of the defect in the dipole's cell, with a search for lower electronic states, in our DFT code, 5 runs (744 atoms): 309 to 326 s each on one H200.", "PBEsol relaxation of the defect in the dipole's cell, with a search for lower electronic states, in our DFT code (744 atoms): 339 s on one H100.", "PBEsol single point of the host alone in the dipole's cell, on a finer mesh, in our DFT code (744 atoms): 432 s on one H100.", "PBEsol single point of the defect in the dipole's cell, on a finer mesh, in our DFT code (744 atoms): 433 s on one H100.", "PBEsol single point of the defect in the dipole's cell, on a finer mesh, in our DFT code, 2 runs (744 atoms): 272 to 327 s each on one H200.", "r²SCAN single point of the defect in the dipole's cell, with a search for lower electronic states, in our DFT code (744 atoms): 424 s on one H200.", "r²SCAN single point of the host alone in the dipole's cell, with a search for lower electronic states, in our DFT code (744 atoms): 437 s on one H100.", "RPBE single point of the defect in the dipole's cell, with a search for lower electronic states, in our DFT code (744 atoms): 265 s on one H200.", "RPBE single point of the host alone in the dipole's cell, with a search for lower electronic states, in our DFT code (744 atoms): 259 s on one H100.", "PBEsol relaxation of the host alone in the perfect supercell, with a search for lower electronic states, in our DFT code (288 atoms): 1,248 s on 16 vCPUs (AMD EPYC).", "PBEsol relaxation of the defect in the perfect supercell, with a search for lower electronic states, in our DFT code (288 atoms): 2,085 s on 16 vCPUs (AMD EPYC).", "PBEsol single point of the host alone in the perfect supercell, on a finer mesh, in our DFT code (288 atoms): 49 s on one H200.", "PBEsol single point of the defect in the perfect supercell, on a finer mesh, in our DFT code (288 atoms): 52 s on one H100.", "r²SCAN single point of the defect in the perfect supercell, with a search for lower electronic states, in our DFT code (288 atoms): 2,311 s on 16 vCPUs (AMD EPYC).", "r²SCAN single point of the host alone in the perfect supercell, with a search for lower electronic states, in our DFT code (288 atoms): 2,017 s on 16 vCPUs (AMD EPYC).", "RPBE single point of the defect in the perfect supercell, with a search for lower electronic states, in our DFT code (288 atoms): 1,424 s on 16 vCPUs (AMD EPYC).", "RPBE single point of the host alone in the perfect supercell, with a search for lower electronic states, in our DFT code (288 atoms): 1,355 s on 16 vCPUs (AMD EPYC)."]}